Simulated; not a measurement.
{"reaction": "MoOF4 + Si(OOH)(OSiH3)3 → Mo(OOSi(OSiH3)3)(OH)F4", "site": "Si(OOH)(OSiH3)3 stands for a hydroperoxide. The surface is silica.", "what": "Addition across Mo=O. It breaks H–O, and makes Mo–O and H–O.", "about": "In area-selective deposition, unwanted growth often starts at a few sites or flaws of the surface that should stay bare. This is one first reaction at such a site, of a precursor, a fragment of one, an inhibitor, a co-reactant or a by-product. The second reactant is a small molecule that stands for one site of a surface, and its other groups only cap the bonds that would go on into the solid. It's free in the gas, so it lacks the solid's stiffness, crowding and neighbouring sites, and a cap that bends round and binds can set a value or a trend. Each molecule is taken as a monomer, though some dimerise, as many of Al's do. The entropies and rates are those of two free molecules, so they don't give a chance of sticking to a surface. The reaction was listed by rule, so the same pair may react faster in another way, and its molecules may never have been made. A complex may be held by a cap, and needn't be the lowest. Formulas show which atoms were joined at the start, and no multiple bonds.", "method": {"program": "PySCF 2.15.1, in Gaussian basis sets with density fitting. Elements beyond Kr have scalar-relativistic core potentials, and lighter ones no relativity.", "search": "The learned potential OrbMol-v2 searched each molecule's shapes, conformers and spins. It sought the path from random guesses with the bonds half made, and by drawing the free molecules together, and followed each saddle down on both sides. Isomers of one complex are taken to interconvert freely.", "structures": "The lowest few forms of each molecule and the lowest path's saddles were relaxed in ωB97X-D3(BJ), in def2-TZVP with def2-SVP on C and H. So were that path's intermediates, and the reactants' complex and the deepest one where the potential binds them by over 34 kJ/mol, in one whole spin. That functional also gave the harmonic vibrations (by finite differences), the dipoles, the Mayer bond orders and the Hirshfeld charges, whose free atoms are spherical, spin-restricted Hartree–Fock ones.", "energies": "Single points on those structures in def2-TZVPD, with no counterpoise correction. ωB97M-V is the main method, and each molecule has the spin that is lowest in it. Open shells are unrestricted, and so is a singlet saddle, pair's complex or molecule with a partly filled d shell, where ωB97X-D3(BJ) finds that lower. Those states were tested for stability only in that functional, from which the others start. The d⁰ molecules of Cr, Ru and Os were tested too, unless a doubt says otherwise, but are taken as open shells only where all four functionals prefer that by 8 kJ/mol or more, since exact exchange favours it. Other singlet molecules are restricted and untested. r²SCAN has no exact exchange, and usually puts barriers too low. Spin–orbit coupling is left out, but for the levels of free O, OH and halogen atoms, which are from separate first-order PBE0 runs in our DFT code.", "thermal_terms": "Ideal gases at 1 bar, of rigid rotors with unscaled harmonic vibrations, each in one conformer. The entropy of modes under about 100 cm⁻¹ is damped by Grimme's formula. All the methods share these terms.", "rates": "Transition-state theory from the free reactants over each saddle, with Eckart's tunnelling. That is in series with their meeting, as hard spheres 5 Å across, and with the products' parting, by detailed balance with such a meeting (or for a single product, with its falling apart at kT/h). They're forward rates, in the limit of high pressure, with any complex in a steady state. An error of 10 kJ/mol changes one eightfold at 300 °C. The shared entropies' error can be tenfold too, and isn't in the spread."}, "known_errors": ["Against measurements on small molecules, ωB97M-V missed three of our five marks. Its reaction enthalpies are off by 7 kJ/mol on average (8%) in 27 cases with no transition metal, which passed, and by 20 (24%) in 14 with one, which missed. Its 16 rates of abstraction are off threefold on average, which passed. Its 12 other rates are off twentyfold, and their changes between like cases by 106%, which missed. The worst are its only two of transition metals: Ti(NMe2)4 with NH3 is ten million times too slow, for no known reason, and Fe(CO)4 with H2, which changes spin, 20,000 times too fast. Its 20 activation energies are off by 7 kJ/mol (42%), which missed. In that order CCSD(T), which lacks that Ti case, is off by 6%, 16%, elevenfold, eightfold and 21%. Four more cases have no calculated rate. Nearly all the rates are of silanes and germanes, and none is of Mo, W, Ru, Rh or Ir, nor of an exchange between centres, a silylation, an addition to an oxo or a transfer of O.", "In 47 random cases with a rate, most of them small, a separate search from other random starts gave one over ten times higher in 1 (2%), by 300,000 times, and over ten times lower in 2.", "DFT refines only the potential's lowest saddle for a stage, unless that fails. ", "No site's model was checked against a measurement on a surface. So a small difference between two sites may be chance."], "molecules": {"MoOF4": {"spin": "singlet", "charges_e": ["Mo +1.13"], "dipole_D": 0.24, "symmetry_number": 4}, "Si(OOH)(OSiH3)3": {"spin": "singlet", "reacting_bonds": ["H–O 0.97 Å, order 0.96"], "dipole_D": 1.13, "symmetry_number": 1}, "Mo(OOSi(OSiH3)3)(OH)F4": {"search": "This form is from a further search, which drew its ligands' loose donor atoms to the metal. It's 8 kJ/mol under the first search's in ωB97M-V, from which the path was sought.", "spin": "singlet", "reacting_bonds": ["Mo–O 1.91 Å, order 0.95", "H–O 0.97 Å, order 0.93"], "charges_e": ["Mo +1.03"], "dipole_D": 2.33, "symmetry_number": 1}}, "the_parted_bond_in_the_product": "H–O 3.27 Å, order 0.00", "reaction_enthalpy_at_298_K_kJ_mol": {"ωB97M-V": 15.6, "PW6B95-D3(BJ)": 3.4, "PBE0-D3(BJ)": 13.1, "r²SCAN-D4": -15.2, "range": "30.8 kJ/mol, 260% of their mean size", "signs": "differ"}, "of_which_zero_point_kJ_mol": 5.5, "reaction_entropy_at_298_K_J_mol_K": -204.5, "ωB97M-V_reaction_free_energy_at_1_bar_kJ_mol": {"100 °C": 92.3, "200 °C": 113.1, "300 °C": 133.6, "400 °C": 154.0}, "paths": [{"whole_spin": "singlet", "tries": 200, "path": "The lowest found. A lower one may exist.", "stages": [{"saddle_between": "the reactants' complex and the product, by descents on the potential, whose saddle is like this one", "imaginary_mode_cm-1": "1378i", "enthalpy_over_the_free_reactants_at_298_K_kJ_mol": {"ωB97M-V": 86.2, "PW6B95-D3(BJ)": 71.8, "PBE0-D3(BJ)": 77.9, "r²SCAN-D4": 48.4, "range": "37.8 kJ/mol, 53% of their mean size", "signs": "agree"}, "of_which_zero_point_kJ_mol": -4.4, "entropy_at_298_K_J_mol_K": -209.4, "parting": ["H–O 1.32 Å, order 0.37"], "forming": ["Mo–O 2.20 Å, order 0.53", "H–O 1.16 Å, order 0.55"], "other_bonds_between_the_two": ["Mo–O 2.15 Å, order 0.40"], "charge_on_the_first_reactants_atoms_e": -0.08, "structure_Å": "Mo 0.00 0.00 0.00; F -1.87 -0.10 -0.04; F 0.56 1.51 -0.84; F -0.17 1.19 1.41; F -0.15 -0.58 -1.75; O 1.54 -0.76 0.32; O -0.25 -2.14 0.43; H 1.02 -1.80 0.41; O -0.47 -1.36 1.60; Si -1.97 -1.75 2.39; O -3.02 -2.32 1.34; Si -3.89 -2.20 -0.07; H -4.89 -3.28 -0.02; H -4.57 -0.88 -0.12; H -2.99 -2.38 -1.23; O -1.58 -2.88 3.45; Si -1.53 -4.53 3.57; H -1.43 -4.87 5.00; H -0.34 -5.03 2.83; H -2.77 -5.10 2.99; O -2.35 -0.39 3.11; Si -2.88 1.18 3.11; H -4.14 1.21 3.90; H -1.85 2.02 3.75; H -3.15 1.62 1.73"}]}], "rates": {"°C": [100, 200, 300, 400], "log10_rate_constant_cm3_per_molecule_and_s": {"ωB97M-V": [-28.8, -26.4, -24.8, -23.5], "PW6B95-D3(BJ)": [-26.8, -24.8, -23.4, -22.4], "PBE0-D3(BJ)": [-27.7, -25.5, -24.0, -22.9], "r²SCAN-D4": [-23.6, -22.3, -21.3, -20.6], "range": [5.2, 4.1, 3.5, 2.9]}, "ωB97M-V_log10_chance_per_collision": [-19.2, -16.8, -15.2, -14.0], "ωB97M-V_limited_at_300_°C_by": "a saddle", "ωB97M-V_tunnelling_factor_at_the_highest_saddle": [4.2, 2.3, 1.7, 1.5]}, "doubts": ["Some of these results are doubtful; see the notes after them."], "notes_on_the_results": {"doubts": ["In the product the new group has bent back and binds the metal again (Mo–O 2.09 Å, order 0.45), which lowers its enthalpy and entropy. A surface may not allow that, unless it's by a neighbouring group of the site itself.", "The highest saddle is also held by another of the model's groups (Mo–O 2.15 Å, order 0.40). Unless that is a neighbouring group of the site itself, a surface may not offer it, so the saddle may lie too low."]}, "run_times": ["search over shapes, conformers and spins, with the learned potential OrbMol-v2, 2 runs (6 to 19 atoms): 22 to 123 s each on 4 vCPUs (AMD EPYC).", "ωB97X-D3(BJ) relaxations and vibrations, and single points in four functionals, in PySCF (6 atoms): 175 s on 8 vCPUs (AMD EPYC).", "ωB97X-D3(BJ) relaxations and vibrations, and single points in four functionals, in PySCF (19 atoms): 965 s on 16 vCPUs (AMD EPYC).", "search over shapes, conformers and spins, with the learned potential OrbMol-v2 (25 atoms): 191 s on 16 vCPUs (AMD EPYC).", "ωB97X-D3(BJ) relaxations and vibrations, and single points in four functionals, in PySCF, 2 runs (25 atoms): 6,642 to 6,961 s each on 32 vCPUs (AMD EPYC).", "search for a reaction's path, with the learned potential OrbMol-v2, 2 runs (25 atoms): 599 to 600 s each on 16 vCPUs (Intel Xeon).", "ωB97X-D3(BJ) saddle search and vibrations, and single points in four functionals, in PySCF (25 atoms): 4,605 s on 32 vCPUs (AMD EPYC).", "search for forms with a further donor on the metal, with the learned potential OrbMol-v2 (25 atoms): 184 s on 8 vCPUs (AMD EPYC)."]}